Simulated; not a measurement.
{"subject": "Segregation of Si to the Σ7 (321)[-111] symmetric tilt boundary of Rh (fcc)", "series": ["Guests at the Σ7 (321)[-111] symmetric tilt boundary of Rh (fcc), in which the guest changes", "Si at the grain boundaries of Rh (fcc), in which the boundary changes", "Si at the Σ7 (321)[-111] symmetric tilt boundary of fcc metals, in which the host changes"], "method": "Plane-wave PAW r²SCAN, at a cutoff of 450 eV, with no spin–orbit coupling, zero-point energy or entropy. The periodic cell has 144 sites and one guest for every 0.81 nm² of the boundary, 8.5 Å from its images. Its size is fixed, and its second boundary, whose atoms are held, is 12.4 Å away. The learned potential PET-MAD proposed forms at the boundary from 62 starts. r²SCAN relaxed 7 of those forms, mostly the likeliest to be lowest. The perfect crystal, in a cell of 108 sites, was searched likewise. The starts had the guest both on sites and in holes, and an atom that it replaces goes to the perfect crystal. A guest beside a vacancy wasn't tried, and a large one may lie lower there. Relaxations ran to 0.015 eV/Å, looser than the program's default, on 5 k-points with a Gaussian smearing of 0.25 eV. Each energy is a single point on 29 k-points, at a smearing of 0.15 eV, with a search for lower electronic states, extrapolated to no smearing. In those the program solves a few k-points and interpolates to the rest, which isn't its default, and the search's trials take a coarser mesh. The other cells' meshes are about as dense. The other methods are such single points on r²SCAN's lowest structures, scaled to their own volume of Rh: PBEsol (360 eV, lengths × 0.9943) and RPBE (360 eV, lengths × 1.0142). Neighbours are an element's atoms up to 1.25 times as far as its nearest. A segregation energy is a form's energy less that of the guest's lowest form in the perfect crystal, so a negative one means that the boundary binds it. Whether the guest would dissolve or precipitate isn't tested.", "known_errors": "In our tests on 14 cases in metals, twice the area moved the lowest segregation energy by 0.04 eV on average (6% of the mean size, and at most 0.20 eV), and the change in the work of separation by 0.05 eV on average (5% of the mean size, and at most 0.39 eV). Harder searches on other potentials found a form over 0.05 eV lower, in the bulk or at the boundary, in none of 40 random cases, and on the faces in 1 of 40.", "lab_check": "This sort missed its lab check, of segregation energies in metals. Differences between guests' enthalpies in one metal were off by 0.43 eV, or 139% of their measured size. The median of three of our higher-energy boundaries stood for a polycrystal. Ours is the lowest site's energy at 0 K, while a measurement is made hot, and averages over many sites.", "clean_boundary": {"method": "r²SCAN", "crystal": "fcc", "sigma": 7, "disorientation_deg": 38.21, "energy_J_m2": 1.349, "excess_volume_A": 0.25, "work_of_separation_J_m2": 4.01, "roomiest_hole_radius_A": 2.13, "roomiest_hole_radius_in_the_bulk_A": 1.9, "repeat_in_coincidence_cells": 1, "found_by": "A search of 1,778 trials on interatomic potentials, ranked by the learned PET-MAD, varied the grains' slide, the boundary's number of atoms and its repeat, at the crystal's composition. r²SCAN relaxed the lowest candidates, and this is the lowest of those that ended soundly, or the simplest that ties with it."}, "in_the_perfect_crystal": [{"form": "in place of Rh", "r²SCAN": {"site_without_the_guest": {"neighbours": "12 Rh at a mean 2.69 Å", "Voronoi_volume_A3": 13.7}, "guest_to_neighbours_A": {"Rh": [2.66, 2.66, 2.66, 2.66, 2.66, 2.66, 2.66, 2.66, 2.66, 2.66, 2.66, 2.66]}, "guest_Voronoi_volume_A3": 13.3, "largest_move_of_the_host_A": 0.03, "guest_Bader_charge_e": 0.66}}], "at_the_boundary": [{"form": "in place of Rh, 0.5 Å from the plane", "such_places_per_nm2": 7.4, "r²SCAN": {"site_without_the_guest": {"neighbours": "9 Rh at a mean 2.58 Å", "Voronoi_volume_A3": 14.0}, "guest_to_neighbours_A": {"Rh": [2.36, 2.42, 2.45, 2.46, 2.49, 2.51, 2.59, 2.6, 2.7]}, "guest_Voronoi_volume_A3": 12.8, "largest_move_of_the_host_A": 0.24, "guest_Bader_charge_e": 0.92, "segregation_energy_eV": -0.86}}, {"form": "interstitial, 0.5 Å from the plane", "such_places_per_nm2": 7.4, "r²SCAN": {"nearest_site_of_the_clean_cell_A": 2.1, "guest_to_neighbours_A": {"Rh": [2.28, 2.29, 2.33, 2.34, 2.35, 2.35, 2.56, 2.6, 2.6]}, "guest_Voronoi_volume_A3": 11.0, "largest_move_of_the_host_A": 0.23, "guest_Bader_charge_e": 1.44, "segregation_energy_eV": -0.56}}, {"form": "in place of Rh, 0.8 Å from the plane (the roomiest site)", "such_places_per_nm2": 7.4, "r²SCAN": {"site_without_the_guest": {"neighbours": "10 Rh at a mean 2.68 Å", "Voronoi_volume_A3": 14.9}, "guest_to_neighbours_A": {"Rh": [2.38, 2.46, 2.48, 2.48, 2.53, 2.55, 2.58, 2.79, 2.92]}, "guest_Voronoi_volume_A3": 13.8, "largest_move_of_the_host_A": 0.18, "guest_Bader_charge_e": 0.89, "segregation_energy_eV": -0.35}}, {"form": "in place of Rh, 1.4 Å from the plane", "such_places_per_nm2": 7.4, "r²SCAN": {"site_without_the_guest": {"neighbours": "11 Rh at a mean 2.69 Å", "Voronoi_volume_A3": 14.5}, "guest_to_neighbours_A": {"Rh": [2.43, 2.49, 2.5, 2.52, 2.52, 2.54, 2.61, 2.67, 2.81, 3.0, 3.03]}, "guest_Voronoi_volume_A3": 13.4, "largest_move_of_the_host_A": 0.26, "guest_Bader_charge_e": 0.8, "segregation_energy_eV": -0.18}}, {"form": "in place of Rh, 2.4 Å from the plane", "such_places_per_nm2": 7.4, "r²SCAN": {"site_without_the_guest": {"neighbours": "11 Rh at a mean 2.67 Å", "Voronoi_volume_A3": 14.2}, "guest_to_neighbours_A": {"Rh": [2.57, 2.59, 2.59, 2.6, 2.61, 2.61, 2.65, 2.65, 2.66, 2.67, 2.71]}, "guest_Voronoi_volume_A3": 13.5, "largest_move_of_the_host_A": 0.12, "guest_Bader_charge_e": 0.68, "segregation_energy_eV": -0.07}}, {"form": "in place of Rh, 3.0 Å from the plane (the tightest site)", "such_places_per_nm2": 7.4, "r²SCAN": {"site_without_the_guest": {"neighbours": "12 Rh at a mean 2.67 Å", "Voronoi_volume_A3": 13.5}, "guest_to_neighbours_A": {"Rh": [2.56, 2.58, 2.6, 2.61, 2.62, 2.62, 2.63, 2.65, 2.66, 2.67, 2.74, 2.79]}, "guest_Voronoi_volume_A3": 13.0, "largest_move_of_the_host_A": 0.08, "guest_Bader_charge_e": 0.71, "segregation_energy_eV": -0.06}}], "lowest_form": {"segregation_energy_eV": {"r²SCAN": -0.86, "PBEsol": -0.9, "RPBE": -0.85}, "agreement": "The methods agree on the sign. In r²SCAN, PBEsol and RPBE the boundary binds the guest. They span 0.05 eV, or 6% of the largest."}, "cohesion": {"method": "The cell is parted at the weakest cut that was found for the clean boundary (others may be as weak) by 13 Å of vacuum, with a dipole correction, and relaxed. The change in the work of separation is the guest's energy on the faces less that in its lowest form at the boundary (Rice and Wang's measure), so a positive one strengthens it and a negative one embrittles it. This is ideal brittle parting, with no plasticity, and it matters only as far as the guest gathers there. r²SCAN relaxed 3 of the potential's forms on the faces.", "lab_check": "This sort passed its lab check, of the sign of a guest's effect on cohesion in metals. Most of those measurements are loose, and the size of the change is unchecked.", "doubts": ["Some of these results are doubtful; see the notes after them."], "with_the_guest_in_its_lowest_form_on_or_just_under_either_face": {"form": "0.2 Å beyond the outermost plane of a face, with one Rh site left empty on the other face", "r²SCAN": {"site_without_the_guest": {"neighbours": "6 Rh at a mean 2.62 Å"}, "guest_to_neighbours_A": {"Rh": [2.37, 2.44, 2.47, 2.5, 2.5, 2.52]}, "largest_move_of_the_host_A": 0.18, "guest_Bader_charge_e": 0.63, "change_in_work_function_eV": 0.14, "segregation_energy_eV": -1.11}, "change_in_work_of_separation_eV_per_guest": {"r²SCAN": -0.25, "PBEsol": -0.32, "RPBE": -0.18}, "at_this_coverage": {"r²SCAN": {"J_m2": -0.05, "percent_of_the_clean_work": -1.2}}, "agreement": "The methods agree on the sign. In r²SCAN, PBEsol and RPBE it lowers the work of separation of the boundary. They span 0.14 eV, or 44% of the largest."}, "with_the_guest_left_where_that_cut_finds_it": "the same form", "notes_on_the_results": {"doubts": ["In r²SCAN, on the faces, the cell without the guest is magnetic, which may be an artefact."]}}, "structure": {"about": "The lowest form at the boundary, relaxed in r²SCAN, in Å, from the guest outwards. The boundary is normal to z.", "cell": [[8.777, -4.105, 0.0], [2.194, 8.21, 0.0], [0.0, 0.0, 24.875]], "atoms": "Si 0.00 0.00 0.00; Rh -1.25 -1.62 1.19; Rh -0.28 2.39 -0.30; Rh 2.04 1.11 -0.80; Rh -1.18 1.11 1.86; Rh 1.86 -1.64 -0.23; Rh -0.18 0.79 -2.37; Rh -0.20 -1.84 -1.82; Rh 1.03 -0.38 2.35; Rh -2.34 -0.39 -1.31; Rh 3.32 -0.09 1.06; Rh -3.36 -0.08 1.08; Rh 2.03 -0.67 -2.86; Rh 0.98 -3.00 1.96; Rh -2.37 2.24 -1.88; Rh 0.97 2.25 2.95; Rh -2.38 -3.00 -0.86; Rh 3.06 2.39 1.39; Rh -1.18 -0.68 3.91; Rh 1.05 4.02 1.05; Rh 2.03 1.96 -3.37; Rh -3.50 2.38 1.42; Rh -0.15 3.42 -2.87; Rh 4.25 -0.38 -1.37; Rh -0.17 -0.97 -4.40; Rh 2.02 -3.27 -2.37; Rh -2.36 0.49 -3.88; Rh -1.18 3.72 2.41; Rh -2.30 4.01 0.01; Rh -2.36 -2.14 -3.38; Rh 2.11 -4.18 0.02; Rh -0.14 -4.50 -1.35; Rh 3.17 -1.86 2.96; Rh -4.55 1.17 -0.81; Rh 3.18 0.80 3.49; Rh -3.39 -1.86 2.95; Rh -1.21 -3.30 3.46; Rh -3.39 0.79 3.50; Rh -4.66 -1.70 -0.30; Rh -1.22 1.96 4.46; Rh 0.98 -2.14 4.47; Rh 0.98 0.49 4.96; Rh 4.22 2.26 -1.87; Rh -0.16 1.68 -4.92; Rh -0.17 -3.60 -3.88; Rh -4.55 -0.66 -2.86; Rh 4.22 0.50 -3.89; Rh 2.04 0.21 -5.40; Rh 4.22 -2.14 -3.38; Rh 2.03 -2.42 -4.91; Rh -2.36 3.14 -4.42; Rh -2.35 4.91 -2.40; Rh 3.21 -4.48 2.44; Rh -3.40 3.43 3.95; Rh 0.99 -4.78 3.95; Rh 0.97 3.14 5.49; Rh 3.16 -0.97 5.50; Rh -2.35 -1.27 -5.93; Rh -3.41 -0.97 5.50; Rh -3.39 5.26 1.94; Rh -1.22 -2.43 6.00; Rh -1.21 0.21 6.47; Rh -1.22 4.60 4.97; Rh 2.04 2.84 -5.92; Rh 3.17 -3.61 4.98; Rh -0.16 4.32 -5.40; Rh -0.15 -0.10 -6.92; Rh -2.35 1.36 -6.42; Rh -0.15 -2.74 -6.42; Rh 3.17 1.68 6.00; Rh 2.04 -5.06 -4.40; Rh -4.54 0.21 -5.40; Rh -3.42 1.68 6.01; Rh -4.55 -2.42 -4.92; Rh 0.96 -1.27 7.02; Rh 5.37 1.97 4.48; Rh 4.22 -1.27 -5.94; Rh 0.98 -3.89 6.49; Rh -1.23 2.83 7.02; Rh 0.97 1.37 7.50; Rh 4.23 1.37 -6.42; Rh -0.15 2.55 -7.44; Rh 2.04 -1.55 -7.45; Rh 2.04 1.09 -7.95; Rh -2.35 4.01 -6.92; Rh 2.04 -4.20 -6.92; Rh -3.41 4.31 6.49; Rh 3.17 -2.74 7.51; Rh 3.17 -0.09 8.01; Rh -3.41 -2.74 7.51; Rh -3.42 -0.10 8.01; Rh -1.22 -1.55 8.53; Rh -2.35 -0.39 -8.48; Rh -2.34 -3.02 -7.96; Rh -4.54 -1.55 -7.45; Rh 0.97 4.01 8.01; Rh -0.16 -1.86 -8.95; Rh -1.23 1.08 9.03; Rh -4.54 1.09 -7.96; Rh 3.16 -5.38 7.03; Rh 3.16 2.55 8.53; Rh 4.23 -0.39 -8.48; Rh -0.14 0.80 -9.46; Rh -2.35 2.25 -8.95; Rh -3.42 2.55 8.54; Rh 0.96 -3.02 9.04; Rh -0.16 -4.49 -8.48; Rh 0.95 -0.39 9.57; Rh 4.23 2.25 -8.95; Rh 2.02 -0.68 -9.99; Rh 2.05 -3.30 -9.47; Rh 0.95 2.25 10.03; Rh -1.24 3.71 9.56; Rh -0.17 3.42 -9.99; Rh 3.15 -1.86 10.03; Rh -3.43 -1.86 10.03; Rh 2.05 1.90 -10.52; Rh -2.33 4.91 -9.47; Rh -3.42 5.19 9.04; Rh -2.34 -2.21 -10.52; Rh -4.56 -0.68 -9.99; Rh 3.15 -4.49 9.57; Rh 3.16 0.80 10.55; Rh -3.42 0.80 10.55; Rh -1.23 -3.30 10.55; Rh -1.27 -0.68 11.08; Rh -2.23 0.65 -11.05; Rh -0.22 -0.96 -11.37; Rh 4.24 -2.21 -10.52; Rh -0.03 -3.45 -11.05; Rh -1.25 1.90 11.60; Rh 0.95 -2.21 11.60; Rh 4.36 0.66 -11.05; Rh -2.41 3.14 -11.37; Rh -3.47 3.42 11.08; Rh 0.92 -4.79 11.08; Rh 1.06 0.65 12.13; Rh 1.98 -5.07 -11.37; Rh 3.07 -0.96 -12.42; Rh 0.88 3.14 -12.42; Rh 5.34 1.90 11.60; Rh -3.51 -0.96 -12.42; Rh 3.26 -3.45 12.13; Rh -1.13 4.76 12.13"}, "run_times": ["relaxations with the learned potential PET-MAD, which propose the guest's sites, 3 runs (108 to 144 atoms): 167 to 464 s each on 16 vCPUs (AMD EPYC, Intel Xeon).", "r²SCAN relaxation, 12 runs (108 to 145 atoms): 100 to 845 s each on 8 vCPUs (AMD EPYC, Intel Xeon).", "r²SCAN single point, with a search for lower electronic states, in the DFT code, 14 runs (108 to 145 atoms): 33 to 125 s each on one H200.", "PBEsol stresses of the perfect crystal, for its lattice, in the DFT code (1 atoms): 6 s on 16 vCPUs (AMD EPYC).", "PBEsol single point, with a search for lower electronic states, in the DFT code, 2 runs (108 atoms): 144 to 191 s each on 8 vCPUs (AMD EPYC).", "RPBE stresses of the perfect crystal, for its lattice, in the DFT code (1 atoms): 5 s on 16 vCPUs (AMD EPYC).", "RPBE single point, with a search for lower electronic states, in the DFT code, 2 runs (108 atoms): 247 to 358 s each on 8 vCPUs (AMD EPYC).", "r²SCAN single point, with a search for lower electronic states, in the DFT code (144 atoms): 1,452 s on 16 vCPUs (AMD EPYC).", "PBEsol single point, with a search for lower electronic states, in the DFT code, 4 runs (144 atoms): 22 to 35 s each on one H200.", "RPBE single point, with a search for lower electronic states, in the DFT code (144 atoms): 459 s on 16 vCPUs (AMD EPYC).", "RPBE single point, with a search for lower electronic states, in the DFT code, 3 runs (144 atoms): 36 to 40 s each on one H200.", "r²SCAN relaxation, 4 runs (144 to 145 atoms): 629 to 1,305 s each on 16 vCPUs (AMD EPYC).", "r²SCAN relaxation, 4 runs (144 atoms): 22 to 28 s each on one H200."]}